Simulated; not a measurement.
{"series": "Whole layers on Pd(110)", "what_changes": "the metal", "about": "These values are gathered from the members' own records, and the series may have further members that aren't given here. A pair of members is compared in the methods that have both. The methods disagree on it if two put it in opposite orders, each by more than any stated margin, and it's otherwise too close to tell if one is within that margin. Signs are counted likewise. A percentage is null where the mean size is within the margin. Agreement between methods doesn't show that they're right.", "quantities": [{"quantity": "layer 1's energy per atom over the bulk metal, in eV", "methods_and_checks": ["Slab DFT in our DFT code, on pseudomorphic layers in the face's smallest cell, whose stacking r²SCAN+rVV10 chose and each method relaxed (VASP's values are single points). A negative first layer wets. This method missed our own mark against measurements. In r²SCAN+rVV10 the first layer's sign gave the observed growth in 29 of 35 pairs, and wrongly said 'wets' in 1 and 'does not wet' in 5, while guessing that metals alone are wetted gets 29. Most of the latter misses are cobalt's. Real growth needn't be in equilibrium, and no nitride or carbide was among those pairs. On twelve of their own faces, metals' layers, which should be zero, were within 0.04 eV of it (about 1% of their cohesive energies). The smallest cell can hold a layer that isn't stable. "], "members": [{"member": "Ag", "note": "Its own record lists doubts.", "r²SCAN+rVV10": -0.5, "PBEsol": -0.51, "rev-vdW-DF2": -0.51, "RPBE": -0.45}, {"member": "Al", "note": "Its own record lists doubts.", "r²SCAN+rVV10": -2.14, "PBEsol": -2.18, "rev-vdW-DF2": -2.13, "RPBE": -1.87}, {"member": "Au", "note": "Its own record lists doubts.", "r²SCAN+rVV10": -0.48, "PBEsol": -0.49, "rev-vdW-DF2": -0.49, "RPBE": -0.46}, {"member": "Co", "note": "Its own record lists doubts.", "r²SCAN+rVV10": 0.05, "PBEsol": 0.39, "rev-vdW-DF2": 0.35, "RPBE": 0.35}, {"member": "Cu", "note": "Its own record lists doubts.", "r²SCAN+rVV10": -0.23, "PBEsol": -0.27, "rev-vdW-DF2": -0.3, "RPBE": -0.22}, {"member": "Fe", "note": "Its own record lists doubts.", "r²SCAN+rVV10": -0.25, "PBEsol": 0.02, "rev-vdW-DF2": -0.02, "RPBE": -0.03}, {"member": "Ir", "note": "Its own record lists doubts.", "r²SCAN+rVV10": 1.15, "PBEsol": 1.09, "rev-vdW-DF2": 1.06, "RPBE": 1.11}, {"member": "Mo", "note": "Its own record lists doubts.", "r²SCAN+rVV10": 0.92, "PBEsol": 0.76, "rev-vdW-DF2": 0.8, "RPBE": 0.97}, {"member": "Nb", "note": "Its own record lists doubts.", "r²SCAN+rVV10": -0.17, "PBEsol": -0.17, "rev-vdW-DF2": -0.12, "RPBE": 0.03}, {"member": "Ni", "note": "Its own record lists doubts.", "r²SCAN+rVV10": 0.0, "PBEsol": 0.23, "rev-vdW-DF2": 0.19, "RPBE": 0.2}, {"member": "Os", "note": "Its own record lists doubts.", "r²SCAN+rVV10": 1.89, "PBEsol": 1.72, "rev-vdW-DF2": 1.7, "RPBE": 1.81}, {"member": "Pt", "note": "Its own record lists doubts.", "r²SCAN+rVV10": 0.22, "PBEsol": 0.2, "rev-vdW-DF2": 0.19, "RPBE": 0.21}, {"member": "Re", "note": "Its own record lists doubts.", "r²SCAN+rVV10": 1.63, "PBEsol": 1.47, "rev-vdW-DF2": 1.48, "RPBE": 1.64}, {"member": "Rh", "note": "Its own record lists doubts.", "r²SCAN+rVV10": 0.53, "PBEsol": 0.67, "rev-vdW-DF2": 0.64, "RPBE": 0.61}, {"member": "Ru", "note": "Its own record lists doubts.", "r²SCAN+rVV10": 1.07, "PBEsol": 1.24, "rev-vdW-DF2": 1.23, "RPBE": 1.23}, {"member": "Ta", "note": "Its own record lists doubts.", "r²SCAN+rVV10": 0.02, "PBEsol": -0.04, "rev-vdW-DF2": 0.0, "RPBE": 0.16}, {"member": "Ti", "note": "Its own record lists doubts.", "r²SCAN+rVV10": -1.22, "PBEsol": -1.18, "rev-vdW-DF2": -1.13, "RPBE": -0.94}, {"member": "V", "note": "Its own record lists doubts.", "r²SCAN+rVV10": -0.3, "PBEsol": -0.09, "rev-vdW-DF2": -0.07, "RPBE": 0.01}, {"member": "W", "note": "Its own record lists doubts.", "r²SCAN+rVV10": 1.32, "PBEsol": 1.08, "rev-vdW-DF2": 1.11, "RPBE": 1.31}, {"member": "Zn", "note": "Its own record lists doubts.", "r²SCAN+rVV10": -1.49, "PBEsol": -1.5, "rev-vdW-DF2": -1.49, "RPBE": -1.32}], "agreement": {"margin": 0.04, "PBEsol against r²SCAN+rVV10": {"on_each_member's_sign": {"agree": 17, "disagree": 0, "too_close_to_tell": 3}, "on_each_pair's_order": {"agree": 177, "disagree": 7, "too_close_to_tell": 6}, "mean_difference": 0.021, "mean_absolute_difference_as_percent_of_the_mean_size": 15.3, "mean_absolute_difference_in_changes_between_members_as_percent_of_their_mean_size": 15.2}, "rev-vdW-DF2 against r²SCAN+rVV10": {"on_each_member's_sign": {"agree": 17, "disagree": 0, "too_close_to_tell": 3}, "on_each_pair's_order": {"agree": 178, "disagree": 6, "too_close_to_tell": 6}, "mean_difference": 0.0235, "mean_absolute_difference_as_percent_of_the_mean_size": 14.6, "mean_absolute_difference_in_changes_between_members_as_percent_of_their_mean_size": 14.3}, "RPBE against r²SCAN+rVV10": {"on_each_member's_sign": {"agree": 15, "disagree": 0, "too_close_to_tell": 5}, "on_each_pair's_order": {"agree": 180, "disagree": 3, "too_close_to_tell": 7}, "mean_difference": 0.117, "mean_absolute_difference_as_percent_of_the_mean_size": 16.8, "mean_absolute_difference_in_changes_between_members_as_percent_of_their_mean_size": 12.2}}}, {"quantity": "layer 2's energy per atom over the bulk metal, in eV", "methods_and_checks": ["Slab DFT in our DFT code, on pseudomorphic layers in the face's smallest cell, whose stacking r²SCAN+rVV10 chose and each method relaxed (VASP's values are single points). A negative first layer wets. This method missed our own mark against measurements. In r²SCAN+rVV10 the first layer's sign gave the observed growth in 29 of 35 pairs, and wrongly said 'wets' in 1 and 'does not wet' in 5, while guessing that metals alone are wetted gets 29. Most of the latter misses are cobalt's. Real growth needn't be in equilibrium, and no nitride or carbide was among those pairs. On twelve of their own faces, metals' layers, which should be zero, were within 0.04 eV of it (about 1% of their cohesive energies). The smallest cell can hold a layer that isn't stable. "], "members": [{"member": "Ag", "note": "Its own record lists doubts.", "r²SCAN+rVV10": -0.05, "PBEsol": -0.04, "rev-vdW-DF2": -0.05, "RPBE": -0.02}, {"member": "Al", "note": "Its own record lists doubts.", "r²SCAN+rVV10": 0.03, "PBEsol": 0.03, "rev-vdW-DF2": 0.02, "RPBE": 0.09}, {"member": "Au", "note": "Its own record lists doubts.", "r²SCAN+rVV10": -0.06, "PBEsol": -0.06, "rev-vdW-DF2": -0.06, "RPBE": -0.06}, {"member": "Co", "note": "Its own record lists doubts.", "r²SCAN+rVV10": 0.63, "PBEsol": 0.63, "rev-vdW-DF2": 0.58, "RPBE": 0.57}, {"member": "Cu", "note": "Its own record lists doubts.", "r²SCAN+rVV10": 0.21, "PBEsol": 0.18, "rev-vdW-DF2": 0.13, "RPBE": 0.13}, {"member": "Fe", "note": "Its own record lists doubts.", "r²SCAN+rVV10": 0.54, "PBEsol": 0.7, "rev-vdW-DF2": 0.65, "RPBE": 0.59}, {"member": "Ir", "note": "Its own record lists doubts.", "r²SCAN+rVV10": -0.25, "PBEsol": -0.29, "rev-vdW-DF2": -0.27, "RPBE": -0.24}, {"member": "Mo", "note": "Its own record lists doubts.", "r²SCAN+rVV10": 0.06, "PBEsol": 0.05, "rev-vdW-DF2": 0.03, "RPBE": 0.06}, {"member": "Nb", "note": "Its own record lists doubts.", "r²SCAN+rVV10": 0.13, "PBEsol": 0.08, "rev-vdW-DF2": 0.07, "RPBE": 0.12}, {"member": "Ni", "note": "Its own record lists doubts.", "r²SCAN+rVV10": 0.68, "PBEsol": 0.56, "rev-vdW-DF2": 0.52, "RPBE": 0.52}, {"member": "Os", "note": "Its own record lists doubts.", "r²SCAN+rVV10": -0.25, "PBEsol": -0.25, "rev-vdW-DF2": -0.22, "RPBE": -0.18}, {"member": "Pt", "note": "Its own record lists doubts.", "r²SCAN+rVV10": -0.05, "PBEsol": -0.08, "rev-vdW-DF2": -0.07, "RPBE": -0.07}, {"member": "Re", "note": "Its own record lists doubts.", "r²SCAN+rVV10": -0.36, "PBEsol": -0.32, "rev-vdW-DF2": -0.33, "RPBE": -0.32}, {"member": "Rh", "note": "Its own record lists doubts.", "r²SCAN+rVV10": 0.08, "PBEsol": 0.0, "rev-vdW-DF2": 0.02, "RPBE": 0.08}, {"member": "Ru", "note": "Its own record lists doubts.", "r²SCAN+rVV10": 0.24, "PBEsol": -0.04, "rev-vdW-DF2": -0.02, "RPBE": 0.08}, {"member": "Ta", "note": "Its own record lists doubts.", "r²SCAN+rVV10": 0.2, "PBEsol": 0.12, "rev-vdW-DF2": 0.1, "RPBE": 0.18}, {"member": "Ti", "note": "Its own record lists doubts.", "r²SCAN+rVV10": 0.42, "PBEsol": 0.33, "rev-vdW-DF2": 0.33, "RPBE": 0.4}, {"member": "V", "note": "Its own record lists doubts.", "r²SCAN+rVV10": 0.32, "PBEsol": 0.49, "rev-vdW-DF2": 0.49, "RPBE": 0.48}, {"member": "W", "note": "Its own record lists doubts.", "r²SCAN+rVV10": 0.22, "PBEsol": 0.18, "rev-vdW-DF2": 0.16, "RPBE": 0.21}, {"member": "Zn", "note": "Its own record lists doubts.", "r²SCAN+rVV10": 0.12, "PBEsol": 0.11, "rev-vdW-DF2": 0.07, "RPBE": 0.1}], "agreement": {"margin": 0.04, "PBEsol against r²SCAN+rVV10": {"on_each_member's_sign": {"agree": 16, "disagree": 0, "too_close_to_tell": 4}, "on_each_pair's_order": {"agree": 158, "disagree": 8, "too_close_to_tell": 24}, "mean_difference": -0.024, "mean_absolute_difference_as_percent_of_the_mean_size": 25.3, "mean_absolute_difference_in_changes_between_members_as_percent_of_their_mean_size": 29.6}, "rev-vdW-DF2 against r²SCAN+rVV10": {"on_each_member's_sign": {"agree": 16, "disagree": 0, "too_close_to_tell": 4}, "on_each_pair's_order": {"agree": 159, "disagree": 7, "too_close_to_tell": 24}, "mean_difference": -0.0355, "mean_absolute_difference_as_percent_of_the_mean_size": 28.4, "mean_absolute_difference_in_changes_between_members_as_percent_of_their_mean_size": 29.6}, "RPBE against r²SCAN+rVV10": {"on_each_member's_sign": {"agree": 18, "disagree": 0, "too_close_to_tell": 2}, "on_each_pair's_order": {"agree": 158, "disagree": 3, "too_close_to_tell": 29}, "mean_difference": -0.007, "mean_absolute_difference_as_percent_of_the_mean_size": 20.0, "mean_absolute_difference_in_changes_between_members_as_percent_of_their_mean_size": 24.2}}}, {"quantity": "the first layer buried under the substrate's top one, over lying on it, in eV per atom", "methods_and_checks": ["Slab DFT in our DFT code, on pseudomorphic layers in the face's smallest cell, whose stacking r²SCAN+rVV10 chose and each method relaxed (VASP's values are single points). A negative first layer wets. This method missed our own mark against measurements. In r²SCAN+rVV10 the first layer's sign gave the observed growth in 29 of 35 pairs, and wrongly said 'wets' in 1 and 'does not wet' in 5, while guessing that metals alone are wetted gets 29. Most of the latter misses are cobalt's. Real growth needn't be in equilibrium, and no nitride or carbide was among those pairs. On twelve of their own faces, metals' layers, which should be zero, were within 0.04 eV of it (about 1% of their cohesive energies). The smallest cell can hold a layer that isn't stable. "], "members": [{"member": "Ag", "note": "Its own record lists doubts.", "r²SCAN+rVV10": 0.38, "PBEsol": 0.42, "rev-vdW-DF2": 0.4, "RPBE": 0.36}, {"member": "Al", "note": "Its own record lists doubts.", "r²SCAN+rVV10": -0.11, "PBEsol": -0.14, "rev-vdW-DF2": -0.13, "RPBE": -0.29}, {"member": "Au", "note": "Its own record lists doubts.", "r²SCAN+rVV10": 0.25, "PBEsol": 0.27, "rev-vdW-DF2": 0.27, "RPBE": 0.24}, {"member": "Co", "note": "Its own record lists doubts.", "r²SCAN+rVV10": -0.09, "PBEsol": -0.12, "rev-vdW-DF2": -0.12, "RPBE": -0.17}, {"member": "Cu", "note": "Its own record lists doubts.", "r²SCAN+rVV10": 0.1, "PBEsol": 0.13, "rev-vdW-DF2": 0.12, "RPBE": 0.04}, {"member": "Fe", "note": "Its own record lists doubts.", "r²SCAN+rVV10": -0.21, "PBEsol": -0.22, "rev-vdW-DF2": -0.23, "RPBE": -0.3}, {"member": "Ir", "note": "Its own record lists doubts.", "r²SCAN+rVV10": -0.6, "PBEsol": -0.68, "rev-vdW-DF2": -0.63, "RPBE": -0.59}, {"member": "Mo", "note": "Its own record lists doubts.", "r²SCAN+rVV10": -0.92, "PBEsol": -0.99, "rev-vdW-DF2": -0.98, "RPBE": -0.99}, {"member": "Nb", "note": "Its own record lists doubts.", "r²SCAN+rVV10": -0.99, "PBEsol": -1.09, "rev-vdW-DF2": -1.11, "RPBE": -1.13}, {"member": "Ni", "note": "Its own record lists doubts.", "r²SCAN+rVV10": 0.06, "PBEsol": 0.03, "rev-vdW-DF2": 0.04, "RPBE": -0.01}, {"member": "Os", "note": "Its own record lists doubts.", "r²SCAN+rVV10": -0.86, "PBEsol": -0.92, "rev-vdW-DF2": -0.85, "RPBE": -0.82}, {"member": "Pt", "note": "Its own record lists doubts.", "r²SCAN+rVV10": -0.3, "PBEsol": -0.32, "rev-vdW-DF2": -0.29, "RPBE": -0.28}, {"member": "Re", "note": "Its own record lists doubts.", "r²SCAN+rVV10": -1.05, "PBEsol": -1.14, "rev-vdW-DF2": -1.08, "RPBE": -1.06}, {"member": "Rh", "note": "Its own record lists doubts.", "r²SCAN+rVV10": -0.27, "PBEsol": -0.36, "rev-vdW-DF2": -0.33, "RPBE": -0.29}, {"member": "Ru", "note": "Its own record lists doubts.", "r²SCAN+rVV10": -0.39, "PBEsol": -0.61, "rev-vdW-DF2": -0.58, "RPBE": -0.5}, {"member": "Ta", "note": "Its own record lists doubts.", "r²SCAN+rVV10": -1.23, "PBEsol": -1.31, "rev-vdW-DF2": -1.3, "RPBE": -1.33}, {"member": "Ti", "note": "Its own record lists doubts.", "r²SCAN+rVV10": -0.72, "PBEsol": -0.83, "rev-vdW-DF2": -0.86, "RPBE": -0.89}, {"member": "V", "note": "Its own record lists doubts.", "r²SCAN+rVV10": -0.53, "PBEsol": -0.69, "rev-vdW-DF2": -0.67, "RPBE": -0.68}, {"member": "W", "note": "Its own record lists doubts.", "r²SCAN+rVV10": -1.19, "PBEsol": -1.25, "rev-vdW-DF2": -1.2, "RPBE": -1.23}, {"member": "Zn", "note": "Its own record lists doubts.", "r²SCAN+rVV10": 0.15, "PBEsol": 0.18, "rev-vdW-DF2": 0.17, "RPBE": 0.05}], "agreement": {"margin": 0.04, "PBEsol against r²SCAN+rVV10": {"on_each_member's_sign": {"agree": 19, "disagree": 0, "too_close_to_tell": 1}, "on_each_pair's_order": {"agree": 185, "disagree": 0, "too_close_to_tell": 5}, "mean_difference": -0.056, "mean_absolute_difference_as_percent_of_the_mean_size": 13.1, "mean_absolute_difference_in_changes_between_members_as_percent_of_their_mean_size": 12.5}, "rev-vdW-DF2 against r²SCAN+rVV10": {"on_each_member's_sign": {"agree": 19, "disagree": 0, "too_close_to_tell": 1}, "on_each_pair's_order": {"agree": 183, "disagree": 0, "too_close_to_tell": 7}, "mean_difference": -0.042, "mean_absolute_difference_as_percent_of_the_mean_size": 10.0, "mean_absolute_difference_in_changes_between_members_as_percent_of_their_mean_size": 11.5}, "RPBE against r²SCAN+rVV10": {"on_each_member's_sign": {"agree": 18, "disagree": 0, "too_close_to_tell": 2}, "on_each_pair's_order": {"agree": 177, "disagree": 3, "too_close_to_tell": 10}, "mean_difference": -0.0675, "mean_absolute_difference_as_percent_of_the_mean_size": 14.3, "mean_absolute_difference_in_changes_between_members_as_percent_of_their_mean_size": 12.7}}}]}